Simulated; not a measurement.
{"material": "F-43m CdS(110) on Immm Sr₂PdO₃(001)", "family": "junctions of semiconductors and insulators", "design": {"substrate": "Sr2PdO3", "film": "CdS F-43m", "fit": 1}, "method": "One abrupt interface between two stoichiometric slabs in vacuum, at 0 K, with the film strained to the substrate. Indices are on the axes of each space group's standard setting. Each crystal was relaxed beforehand in r²SCAN+rVV10 in VASP. The learned potential PET-MAD ranked its faces and endings, and with D3 chose the arrangement, and but for magnetic metals and some other magnets set the film's thinning and inner displacements and each slab's far face, which DFT holds as they are. r²SCAN+rVV10 in our DFT code (PAW, 480 eV, dipole correction) relaxed up to 6 Å on each side of the interface, and the same atoms of each slab alone, for up to three pairs of endings. The values are those of the pair with the highest work of separation less the cost of its two cuts, which is the potential's less what the bare slabs gain in DFT. Band edges are those of the unstrained bulk crystals in HSE06, plus any spin–orbit shift from r²SCAN in VASP, lined up by the atoms' potentials in each slab's middle, and followed to the interface along any field there.", "check_against_measurements": {"summary": "The valence offsets were compared with published measurements on 103 pairs, whatever face was measured, and the conduction offsets on 40, many of them derived from measured gaps. They were 0.91 and 0.93 eV off (root mean square). Half of the valence offsets were within 0.38 eV, but 19 missed by over 1 eV, and the worst by 3.9 eV. Sorted afterwards, those with a face that is said to be made neutral by a partly filled plane, or with a warning of a field, did no better than predicting no change, and those with a gap of over 6 eV were about 1.2 eV off. The work and the dipole are unchecked. About a fifth of the library was added after this comparison: most of its magnets, ordered alloys and semimetals, every crystal of over 24 atoms, and those with Pr, Nd or a noble gas.", "properties": {"valence offset": {"bar": "missed, with a mean error in a change of 0.92 eV, against a bar of 0.35 and 1.76 for predicting no change", "least_change_taken_as_resolved": "0.95 eV"}, "conduction offset": {"bar": "missed, with a mean error in a change of 0.70 eV, against a bar of 0.35 and 1.42 for predicting no change", "least_change_taken_as_resolved": "0.95 eV"}}}, "known_limit": "Our DFT code often warns that a k-mesh, which is shifted off Γ, lacks the crystal's symmetry. For 107 bulk crystals with that warning, the HSE06 gaps were within 0.1 eV of VASP's. Its effect on the slabs is untested.", "warnings": ["Nothing tests how far the two crystals would react in time, or whether this interface could be grown. Other faces, endings or oxygen contents can give very different values."], "substrate": {"formula": "Sr2PdO3", "space_group": "Immm", "lattice_lengths_A": [3.518, 3.992, 12.779], "face": "(001)", "cells_in_the_ending": 1, "outer_planes_before_relaxing": "SrO, PdO at 2.0 Å", "on_the_relaxed_bare_face": "each element's outermost atom lies at a depth of 0.0 Å for O, 0.2 Å for Sr and 2.0 Å for Pd", "hse06_gap_eV": 2.03, "r2scan_rvv10_gap_without_spin_orbit_coupling_eV": 0.57, "spin_orbit_coupling_included": true, "bare_ionisation_energy_eV": 3.9, "bare_electron_affinity_eV": 1.87}, "film": {"formula": "CdS", "space_group": "F-43m", "lattice_lengths_A": [5.862, 5.862, 5.862], "face": "(110)", "cells_in_the_ending": 1, "outer_planes_before_relaxing": "CdS, CdS at 2.1 Å", "on_the_relaxed_bare_face": "each element's outermost atom lies at a depth of 0.0 Å for S and 0.7 Å for Cd", "note": "The lattice lengths are the unstrained crystal's, and the bare levels the strained film's.", "hse06_gap_eV": 2.11, "r2scan_rvv10_gap_without_spin_orbit_coupling_eV": 1.5, "spin_orbit_coupling_included": true, "bare_ionisation_energy_eV": 6.69, "bare_electron_affinity_eV": 4.58}, "fit": "3 cells of CdS(110) on 5 of Sr₂PdO₃(001), with [1-10] along [010], in 70.2 Å² and 186 atoms; the film is strained by +0.0% and −3.7% in the plane and +1.6% along its normal", "values": {"valence_offset_eV": -0.7, "conduction_offset_eV": -0.62, "work_of_separation_J_per_m2": 0.67, "shortest_distance_across_A": 2.28, "interface_dipole_eV": 2.09, "alignment": "staggered (type II), with the lower conduction edge in CdS and the higher valence edge in Sr₂PdO₃"}, "standard_errors": {}, "definitions": {"valence_offset_eV": "The film's valence edge less the substrate's.", "conduction_offset_eV": "The film's conduction edge less the substrate's.", "work_of_separation_J_per_m2": "The energy to part the interface into two relaxed slabs, with the film still strained.", "shortest_distance_across_A": "The shortest distance between an atom of the substrate and one of the film.", "interface_dipole_eV": "How far joining raises the film's levels against the substrate's, from where a common vacuum level puts them."}, "search": ["the learned potential PET-MAD, with D3's dispersion, relaxed 32 placings, and has a work of separation of 0.72 J/m² for this one", "Sr₂PdO₃ ends, before relaxing and in one cell of its face, in SrO, PdO at 2.0 Å", "CdS ends, before relaxing and in one cell of its face, in CdS, CdS at 2.1 Å"], "other_endings": [], "bonding": "shortest distance across 2.28 Å (Cd–O, the film's atom first); contacts within 1.17 times their covalent radii and 0.7 Å of both atoms' shortest: Cd–O 2.8 per nm² at 2.28–2.31 Å, S–Sr 5.7 per nm² at 2.87–3.26 Å, Cd–Sr 2.8 per nm² at 3.92 Å", "structure": {"cell_A": [[0.0, 3.992, 0.0], [-17.592, 0.0, 0.0], [0.0, 0.0, 60.48]], "symbols": "O Sr Pd O Sr O O Sr Pd O Sr O O Sr Pd O Sr O O Sr Pd O Sr O O Sr Pd O Sr O O Sr Pd O Sr O O Sr Pd O Sr O O Sr Pd O Sr O O Sr Pd O Sr O O Sr Pd O Sr O O Sr Pd O Sr O O Sr Pd O Sr O O Sr Pd O Sr O O Sr Pd O Sr O O Sr Pd O Sr O O Sr Pd O Sr O O Sr Pd O Sr O O Sr Pd O Sr O O Sr Pd O Sr O O Sr Pd O Sr O Cd S Cd S Cd S Cd S Cd S Cd S Cd S Cd S Cd S Cd S Cd S Cd S Cd S Cd S Cd S Cd S Cd S Cd S Cd S Cd S Cd S Cd S Cd S Cd S Cd S Cd S Cd S Cd S Cd S Cd S Cd S Cd S Cd S", "substrate_atoms": 120, "positions_from_the_learned_potential_A": [[-12.31, 2.0, 6.75], [-10.56, 3.99, 6.89], [-12.31, 1.99, 8.79], [-12.32, 3.99, 8.7], [-14.08, 3.99, 10.65], [-12.31, 1.99, 10.84], [-14.07, 3.99, 13.11], [-12.31, 2.0, 13.28], [-14.07, 3.99, 15.16], [-14.07, 2.0, 15.16], [-12.31, 2.0, 17.04], [-14.07, 3.99, 17.21], [-12.31, 2.0, 19.5], [-10.56, 0.0, 19.67], [-12.31, 2.0, 21.55], [-12.31, 3.99, 21.55], [-14.07, 3.99, 23.43], [-12.31, 2.0, 23.6], [-14.1, 0.0, 25.87], [-12.29, 1.99, 26.05], [-14.07, 0.0, 27.92], [-13.95, 2.0, 27.95], [-12.28, 2.0, 29.86], [-10.57, 0.0, 29.89], [-8.79, 2.0, 6.75], [-7.04, 3.99, 6.89], [-8.79, 1.99, 8.79], [-8.8, 3.99, 8.7], [-10.56, 3.99, 10.65], [-8.79, 1.99, 10.84], [-10.56, 3.99, 13.11], [-8.8, 2.0, 13.28], [-10.56, 3.99, 15.16], [-10.56, 2.0, 15.16], [-8.8, 2.0, 17.04], [-10.56, 3.99, 17.21], [-8.8, 2.0, 19.5], [-7.04, 0.0, 19.67], [-8.8, 2.0, 21.55], [-8.8, 3.99, 21.55], [-10.56, 3.99, 23.43], [-8.8, 2.0, 23.6], [-10.56, 0.0, 25.85], [-8.79, 1.99, 26.1], [-10.59, 3.99, 27.9], [-10.48, 2.0, 27.99], [-8.84, 2.0, 29.92], [-6.98, 3.99, 30.18], [-5.28, 2.0, 6.75], [-3.52, 3.99, 6.89], [-5.28, 1.99, 8.79], [-5.28, 3.99, 8.7], [-7.04, 3.99, 10.65], [-5.28, 1.99, 10.84], [-7.04, 3.99, 13.11], [-5.28, 2.0, 13.28], [-7.04, 3.99, 15.16], [-7.04, 2.0, 15.16], [-5.28, 2.0, 17.04], [-7.04, 3.99, 17.21], [-5.28, 2.0, 19.5], [-3.52, 0.0, 19.67], [-5.28, 2.0, 21.55], [-5.28, 3.99, 21.55], [-7.04, 3.99, 23.43], [-5.28, 2.0, 23.6], [-7.01, 0.0, 25.98], [-5.28, 2.0, 26.06], [-6.96, 0.0, 28.04], [-7.14, 2.0, 28.03], [-5.2, 2.0, 29.73], [-3.53, 0.0, 29.84], [-1.76, 2.0, 6.75], [-0.0, 3.99, 6.89], [-1.76, 1.99, 8.79], [-1.77, 3.99, 8.7], [-3.52, 3.99, 10.65], [-1.76, 1.99, 10.84], [-3.52, 3.99, 13.11], [-1.76, 2.0, 13.28], [-3.52, 3.99, 15.16], [-3.52, 2.0, 15.16], [-1.76, 2.0, 17.04], [-3.52, 3.99, 17.21], [-1.76, 2.0, 19.5], [-0.0, 0.0, 19.67], [-1.76, 2.0, 21.55], [-1.76, 3.99, 21.55], [-3.52, 3.99, 23.43], [-1.76, 2.0, 23.6], [-3.53, 0.0, 25.82], [-1.73, 1.99, 26.06], [-3.52, 0.0, 27.85], [-3.41, 2.0, 27.92], [-1.86, 2.0, 29.91], [-0.15, 3.99, 30.14], [-15.83, 2.0, 6.75], [-14.08, 3.99, 6.89], [-15.83, 1.99, 8.79], [-15.84, 3.99, 8.7], [-0.0, 3.99, 10.65], [-15.83, 1.99, 10.84], [0.0, 3.99, 13.11], [-15.83, 2.0, 13.28], [0.0, 3.99, 15.16], [0.0, 2.0, 15.16], [-15.83, 2.0, 17.04], [0.0, 3.99, 17.21], [-15.83, 2.0, 19.5], [-14.07, 0.0, 19.67], [-15.83, 2.0, 21.55], [-15.83, 3.99, 21.55], [-17.59, 3.99, 23.43], [-15.83, 2.0, 23.6], [-0.02, 0.0, 25.97], [-15.82, 2.0, 26.1], [-0.13, 0.0, 28.03], [-17.51, 2.0, 28.04], [-15.75, 2.0, 29.83], [-14.05, 0.0, 29.93], [-11.6, 3.99, 53.04], [-10.36, 1.99, 53.73], [-9.09, 1.99, 51.59], [-7.56, 3.98, 51.38], [-11.98, 3.97, 49.3], [-10.45, 1.97, 49.4], [-9.1, 1.96, 47.26], [-7.56, 3.96, 47.26], [-12.03, 3.96, 45.15], [-10.5, 1.96, 45.15], [-9.1, 1.96, 43.05], [-7.56, 3.96, 43.04], [-12.03, 3.96, 40.94], [-10.5, 1.96, 40.94], [-9.1, 1.96, 38.83], [-7.56, 3.96, 38.83], [-11.94, 3.97, 36.85], [-10.43, 1.97, 36.7], [-8.98, 2.0, 34.64], [-7.5, 3.99, 34.52], [-11.69, 0.01, 33.24], [-10.48, 2.0, 32.55], [-5.73, 3.99, 53.04], [-4.5, 1.99, 53.73], [-3.22, 1.99, 51.59], [-1.69, 3.98, 51.38], [-6.12, 3.97, 49.3], [-4.58, 1.97, 49.4], [-3.24, 1.96, 47.26], [-1.7, 3.96, 47.26], [-6.17, 3.96, 45.15], [-4.63, 1.96, 45.15], [-3.24, 1.96, 43.05], [-1.7, 3.96, 43.04], [-6.17, 3.96, 40.94], [-4.63, 1.96, 40.94], [-3.24, 1.96, 38.83], [-1.7, 3.96, 38.83], [-6.15, 3.97, 36.71], [-4.61, 1.98, 36.71], [-3.23, 1.98, 34.58], [-1.67, 3.98, 34.43], [-6.14, 0.0, 32.35], [-4.65, 2.0, 32.53], [-17.46, 3.99, 53.04], [-16.23, 1.99, 53.73], [-14.95, 1.99, 51.59], [-13.42, 3.98, 51.38], [-0.25, 3.97, 49.3], [-16.31, 1.97, 49.4], [-14.96, 1.96, 47.26], [-13.43, 3.96, 47.26], [-0.3, 3.96, 45.15], [-16.36, 1.96, 45.15], [-14.96, 1.96, 43.05], [-13.43, 3.96, 43.04], [-0.3, 3.96, 40.94], [-16.36, 1.96, 40.94], [-14.96, 1.96, 38.83], [-13.43, 3.96, 38.83], [-0.44, 3.97, 36.64], [-16.49, 1.97, 36.84], [-15.04, 1.98, 34.84], [-13.49, 3.98, 34.86], [-0.01, 0.0, 32.45], [-16.15, 2.0, 32.66]], "relaxed_positions_A": [[-12.31, 2.0, 6.75], [-10.56, 3.99, 6.89], [-12.31, 1.99, 8.79], [-12.32, 3.99, 8.7], [-14.08, 3.99, 10.65], [-12.31, 1.99, 10.84], [-14.07, 3.99, 13.11], [-12.31, 2.0, 13.28], [-14.07, 3.99, 15.16], [-14.07, 2.0, 15.16], [-12.31, 2.0, 17.04], [-14.07, 3.99, 17.21], [-12.31, 2.0, 19.5], [-10.56, 0.0, 19.67], [-12.31, 2.0, 21.55], [-12.31, 3.99, 21.55], [-14.07, 3.99, 23.43], [-12.31, 2.0, 23.6], [-14.1, 0.0, 25.86], [-12.29, 2.0, 26.04], [-14.09, 0.0, 27.92], [-13.94, 2.0, 27.94], [-12.27, 2.0, 29.83], [-10.57, -0.0, 29.9], [-8.79, 2.0, 6.75], [-7.04, 3.99, 6.89], [-8.79, 1.99, 8.79], [-8.8, 3.99, 8.7], [-10.56, 3.99, 10.65], [-8.79, 1.99, 10.84], [-10.56, 3.99, 13.11], [-8.8, 2.0, 13.28], [-10.56, 3.99, 15.16], [-10.56, 2.0, 15.16], [-8.8, 2.0, 17.04], [-10.56, 3.99, 17.21], [-8.8, 2.0, 19.5], [-7.04, 0.0, 19.67], [-8.8, 2.0, 21.55], [-8.8, 3.99, 21.55], [-10.56, 3.99, 23.43], [-8.8, 2.0, 23.6], [-10.55, -0.0, 25.84], [-8.8, 2.0, 26.09], [-10.58, 3.99, 27.9], [-10.49, 2.0, 27.98], [-8.86, 2.0, 29.92], [-6.99, 3.99, 30.18], [-5.28, 2.0, 6.75], [-3.52, 3.99, 6.89], [-5.28, 1.99, 8.79], [-5.28, 3.99, 8.7], [-7.04, 3.99, 10.65], [-5.28, 1.99, 10.84], [-7.04, 3.99, 13.11], [-5.28, 2.0, 13.28], [-7.04, 3.99, 15.16], [-7.04, 2.0, 15.16], [-5.28, 2.0, 17.04], [-7.04, 3.99, 17.21], [-5.28, 2.0, 19.5], [-3.52, 0.0, 19.67], [-5.28, 2.0, 21.55], [-5.28, 3.99, 21.55], [-7.04, 3.99, 23.43], [-5.28, 2.0, 23.6], [-7.0, -0.0, 25.98], [-5.26, 2.0, 26.04], [-6.96, -0.0, 28.03], [-7.17, 2.0, 28.03], [-5.2, 2.0, 29.72], [-3.55, -0.0, 29.84], [-1.76, 2.0, 6.75], [-0.0, 3.99, 6.89], [-1.76, 1.99, 8.79], [-1.77, 3.99, 8.7], [-3.52, 3.99, 10.65], [-1.76, 1.99, 10.84], [-3.52, 3.99, 13.11], [-1.76, 2.0, 13.28], [-3.52, 3.99, 15.16], [-3.52, 2.0, 15.16], [-1.76, 2.0, 17.04], [-3.52, 3.99, 17.21], [-1.76, 2.0, 19.5], [0.0, 0.0, 19.67], [-1.76, 2.0, 21.55], [-1.76, 3.99, 21.55], [-3.52, 3.99, 23.43], [-1.76, 2.0, 23.6], [-3.53, -0.0, 25.8], [-1.73, 2.0, 26.05], [-3.54, -0.0, 27.85], [-3.41, 2.0, 27.91], [-1.87, 2.0, 29.9], [-0.18, 3.99, 30.15], [-15.83, 2.0, 6.75], [-14.08, 3.99, 6.89], [-15.83, 1.99, 8.79], [-15.84, 3.99, 8.7], [-0.0, 3.99, 10.65], [-15.83, 1.99, 10.84], [0.0, 3.99, 13.11], [-15.83, 2.0, 13.28], [0.0, 3.99, 15.16], [0.0, 2.0, 15.16], [-15.83, 2.0, 17.04], [0.0, 3.99, 17.21], [-15.83, 2.0, 19.5], [-14.07, 0.0, 19.67], [-15.83, 2.0, 21.55], [-15.83, 3.99, 21.55], [-17.59, 3.99, 23.43], [-15.83, 2.0, 23.6], [-0.03, -0.0, 25.97], [-15.81, 2.0, 26.09], [-0.13, -0.0, 28.03], [-17.49, 2.0, 28.04], [-15.73, 2.0, 29.83], [-14.07, 0.0, 29.94], [-11.59, 4.01, 53.05], [-10.36, 2.01, 53.74], [-9.08, 2.01, 51.6], [-7.55, 4.0, 51.39], [-11.98, 3.99, 49.31], [-10.44, 2.0, 49.41], [-9.1, 1.98, 47.27], [-7.56, 3.98, 47.27], [-12.03, 3.98, 45.16], [-10.49, 1.98, 45.16], [-9.1, 1.98, 43.05], [-7.56, 3.98, 43.05], [-12.03, 3.98, 40.95], [-10.49, 1.98, 40.95], [-9.1, 1.98, 38.84], [-7.56, 3.98, 38.84], [-11.95, 3.98, 36.84], [-10.44, 1.98, 36.72], [-9.0, 1.99, 34.64], [-7.51, 3.99, 34.52], [-11.74, 0.0, 33.16], [-10.48, 2.0, 32.55], [-5.73, 4.01, 53.05], [-4.5, 2.01, 53.74], [-3.22, 2.01, 51.6], [-1.69, 4.0, 51.39], [-6.12, 3.99, 49.31], [-4.58, 2.0, 49.41], [-3.23, 1.98, 47.27], [-1.7, 3.98, 47.27], [-6.17, 3.98, 45.16], [-4.63, 1.98, 45.16], [-3.23, 1.98, 43.05], [-1.7, 3.98, 43.05], [-6.17, 3.98, 40.95], [-4.63, 1.98, 40.95], [-3.23, 1.98, 38.84], [-1.7, 3.98, 38.84], [-6.16, 3.98, 36.7], [-4.61, 1.98, 36.72], [-3.24, 1.99, 34.59], [-1.67, 3.98, 34.42], [-6.14, -0.0, 32.33], [-4.64, 1.99, 32.53], [-17.46, 4.01, 53.05], [-16.23, 2.01, 53.74], [-14.95, 2.01, 51.6], [-13.42, 4.0, 51.39], [-0.25, 3.99, 49.31], [-16.31, 2.0, 49.41], [-14.96, 1.98, 47.27], [-13.42, 3.98, 47.27], [-0.3, 3.98, 45.16], [-16.36, 1.98, 45.16], [-14.96, 1.98, 43.05], [-13.42, 3.98, 43.05], [-0.3, 3.98, 40.95], [-16.36, 1.98, 40.95], [-14.96, 1.98, 38.84], [-13.42, 3.98, 38.84], [-0.44, 3.98, 36.63], [-16.49, 1.98, 36.85], [-15.03, 1.99, 34.85], [-13.49, 3.98, 34.85], [-0.01, -0.0, 32.42], [-16.16, 1.99, 32.67]], "largest_force_eV_per_A": 0.06}, "run_times": ["structure search with the learned potential PET-MAD and D3 (186 atoms): 328 s on 16 vCPUs (AMD EPYC).", "r²SCAN+rVV10 potentials and edges of a bulk crystal in our DFT code, 2 runs (2 to 6 atoms): 5 to 13 s each on 16 vCPUs (AMD EPYC, Intel Xeon).", "HSE06 band edges of a bulk crystal in our DFT code, 2 runs (2 to 6 atoms): 7 to 12 s each on 16 vCPUs (AMD EPYC, Intel Xeon).", "r²SCAN+rVV10 relaxation of a slab in our DFT code, 3 runs (66 to 186 atoms): 34 to 1,359 s each on 16 vCPUs (AMD EPYC, Intel Xeon).", "r²SCAN+rVV10 single point of a slab in our DFT code, 3 runs (66 to 186 atoms): 60 to 449 s each on 16 vCPUs (Intel Xeon)."]}